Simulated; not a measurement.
{"series": "Adsorption of the radicals CH3, NH2, OH and F on α-cristobalite SiO₂(101) with 4.9 Si–H per nm²", "what_changes": "the element", "about": "These values are gathered from the members' own records, and the series may have further members that aren't given here. A pair of members is compared in the methods that have both. The methods disagree on it if two put it in opposite orders, each by more than any stated margin, and it's otherwise too close to tell if one is within that margin. Signs are counted likewise. A percentage is null where the mean size is within the margin. Agreement between methods doesn't show that they're right.", "quantities": [{"quantity": "adsorption energy, in eV", "methods_and_checks": ["Plane-wave PAW DFT, with one adsorbate in a periodic slab's cell. A learned potential proposed the poses, r²SCAN+rVV10 relaxed the best, and the other functionals took its lowest structure, which they relaxed again on metals and left as it was elsewhere, so another form may be lower in them. Each value is for the lowest structure found in which the adsorbate stays whole, counted from the clean slab and the free adsorbate, and is negative for binding. A member that reacted in every start, or in effect in its lowest structure, is missing. Reactions weren't searched for and no barrier was calculated, so a member with no remark on a lower product may be only metastable too. Members can also differ in their cell, as each one's coverage shows, and unlike surfaces in their slab's thickness and in how fully they're ended."], "members": [{"member": "NH2", "note": "0.6 per nm²; no bond to the surface; the search also met a lower product of a reaction, at -0.88 eV in r²SCAN+rVV10; its class is unchecked against measurements", "r²SCAN+rVV10": -0.14, "rev-vdW-DF2": -0.12, "RPBE-D3": -0.15, "HSE06-D3": -0.14, "ωB97M-V": -0.13}, {"member": "F", "note": "0.6 per nm²; F bonded to the surface's Si at 1.58 Å, with 1 Si–O bond of the slab opened; the search also met a lower product of a reaction, at -2.95 eV in r²SCAN+rVV10; its class is unchecked against measurements", "r²SCAN+rVV10": -0.94, "rev-vdW-DF2": -1.07, "RPBE-D3": -0.96, "HSE06-D3": -0.7, "ωB97M-V": -0.73}], "agreement": {"margin": 0.05, "all methods": {"on_each_member's_sign": {"agree": 2, "disagree": 0}, "on_each_pair's_order": {"agree": 1, "disagree": 0}}, "rev-vdW-DF2 against r²SCAN+rVV10": {"on_each_member's_sign": {"agree": 2, "disagree": 0}, "on_each_pair's_order": {"agree": 1, "disagree": 0}, "mean_difference": -0.055, "mean_absolute_difference_as_percent_of_the_mean_size": 13.9, "mean_absolute_difference_in_changes_between_members_as_percent_of_their_mean_size": 18.8}, "RPBE-D3 against r²SCAN+rVV10": {"on_each_member's_sign": {"agree": 2, "disagree": 0}, "on_each_pair's_order": {"agree": 1, "disagree": 0}, "mean_difference": -0.015, "mean_absolute_difference_as_percent_of_the_mean_size": 2.8, "mean_absolute_difference_in_changes_between_members_as_percent_of_their_mean_size": 1.3}, "HSE06-D3 against r²SCAN+rVV10": {"on_each_member's_sign": {"agree": 2, "disagree": 0}, "on_each_pair's_order": {"agree": 1, "disagree": 0}, "mean_difference": 0.12, "mean_absolute_difference_as_percent_of_the_mean_size": 22.2, "mean_absolute_difference_in_changes_between_members_as_percent_of_their_mean_size": 30.0}, "ωB97M-V against r²SCAN+rVV10": {"on_each_member's_sign": {"agree": 2, "disagree": 0}, "on_each_pair's_order": {"agree": 1, "disagree": 0}, "mean_difference": 0.11, "mean_absolute_difference_as_percent_of_the_mean_size": 20.4, "mean_absolute_difference_in_changes_between_members_as_percent_of_their_mean_size": 25.0}}}]}